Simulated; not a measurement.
{"material": "amorphous Si₇₄Al₂₆ oxide", "family": "silicate, aluminate and oxynitride glasses", "design": {"Al": 26, "Mg": 0, "Sr": 0, "La": 0, "Y": 0, "Sc": 0, "Ta": 0, "Ti": 0, "nitrogen": 0}, "nominal_atomic_percent": {"Si": 25.78, "Al": 9.06, "O": 65.16}, "method": "One small cell of this glass, which a learned potential quenched from the melt. r²SCAN in the DFT code relaxed the atoms without spin, in a cell whose volume the potential had set, and HSE06 was run on the result. A gap lies between a cell's highest filled and lowest empty levels at Γ, so tail and defect states count. The formation energy is from the elements' crystals and O₂ and N₂ molecules, with no correction. The quench is many orders of magnitude faster than any real melt's, and the glass has no hydrogen or pores, so a deposited film may be denser or lighter. This composition may crystallise or unmix when it is really melted.", "check_against_measurements": "None of these values has been checked against measurements.", "atoms_in_the_cell": {"Al": 8, "O": 54, "Si": 21}, "shows_crystalline_order": false, "formation_energy_ev_per_atom": -2.927, "r2scan_gap_ev": 4.958, "hse06_gap_ev": 6.073, "relaxation": {"converged": true, "steps": 6, "energy_change_ev": -0.098, "largest_force_left_ev_per_angstrom": 0.018}, "structure_from_the_learned_potential": {"cubic_cell_side_angstrom": 10.628, "positions_angstrom": {"Al": [[8.933, 4.494, 6.861], [7.41, 5.813, 8.773], [2.309, 7.671, 7.056], [7.959, 9.175, 4.44], [5.265, 2.328, 4.983], [7.741, 1.788, 0.083], [10.592, 0.035, 0.137], [3.112, 0.366, 10.24]], "O": [[2.345, 0.87, 7.454], [8.575, 6.305, 7.087], [7.456, 8.557, 5.948], [0.966, 1.216, 5.416], [6.716, 2.058, 9.318], [3.262, 0.155, 1.309], [0.381, 6.439, 1.634], [1.391, 10.572, 9.642], [5.257, 3.838, 4.205], [3.368, 2.027, 9.813], [9.654, 5.471, 3.76], [10.296, 1.507, 3.269], [6.892, 1.568, 4.442], [6.897, 5.898, 4.079], [1.661, 5.558, 3.803], [0.417, 1.518, 0.876], [10.363, 0.385, 7.753], [7.386, 4.223, 7.906], [5.132, 5.543, 2.133], [8.738, 8.947, 8.165], [2.303, 4.276, 8.653], [7.903, 0.71, 7.278], [6.454, 5.236, 10.443], [3.873, 9.53, 9.691], [2.139, 5.908, 6.423], [8.631, 7.864, 3.533], [2.107, 3.352, 6.249], [10.61, 4.561, 7.296], [0.431, 9.635, 4.214], [8.782, 5.626, 9.854], [4.904, 1.236, 3.109], [1.326, 9.009, 7.384], [6.259, 2.318, 6.561], [6.755, 9.864, 3.417], [0.022, 9.1, 0.905], [3.378, 7.365, 8.322], [8.949, 0.448, 9.901], [4.825, 3.649, 8.299], [3.755, 1.625, 5.394], [0.502, 3.837, 2.237], [4.198, 6.146, 4.531], [6.674, 7.301, 8.293], [8.292, 3.366, 0.607], [8.937, 0.242, 5.041], [4.594, 7.084, 0.049], [3.955, 4.479, 0.036], [2.353, 7.901, 5.107], [2.258, 1.98, 2.846], [1.934, 8.189, 2.565], [7.129, 1.135, 1.585], [2.075, 7.697, 10.604], [8.736, 2.969, 5.947], [2.99, 10.211, 3.863], [8.068, 5.823, 1.792]], "Si": [[8.044, 4.935, 0.465], [2.641, 6.246, 4.828], [5.406, 5.333, 3.726], [0.363, 5.326, 2.823], [1.225, 10.474, 8.001], [6.497, 0.735, 2.985], [10.485, 0.518, 4.51], [2.338, 1.761, 6.085], [0.731, 2.239, 2.262], [6.284, 2.978, 8.088], [3.353, 0.762, 2.763], [1.047, 7.881, 1.211], [1.909, 9.037, 3.909], [7.857, 7.817, 7.295], [8.895, 10.554, 8.269], [1.556, 4.475, 7.239], [4.988, 5.613, 0.532], [3.585, 3.542, 9.379], [7.878, 1.604, 5.876], [3.505, 7.972, 9.818], [8.3, 6.318, 3.32]]}}, "structure_relaxed_by_dft": {"cubic_cell_side_angstrom": 10.628, "positions_angstrom": {"Al": [[8.931, 4.508, 6.878], [7.404, 5.83, 8.784], [2.337, 7.686, 7.071], [7.947, 9.161, 4.446], [5.267, 2.315, 4.973], [7.734, 1.793, 0.081], [10.597, 0.034, 0.151], [3.129, 0.346, 10.253]], "O": [[2.328, 0.98, 7.518], [8.551, 6.303, 7.088], [7.435, 8.543, 5.952], [1.002, 1.165, 5.429], [6.7, 2.057, 9.325], [3.262, 0.111, 1.323], [0.364, 6.443, 1.633], [1.393, 10.565, 9.655], [5.248, 3.84, 4.229], [3.387, 2.021, 9.869], [9.625, 5.465, 3.74], [10.307, 1.515, 3.287], [6.904, 1.588, 4.432], [6.882, 5.904, 4.054], [1.626, 5.574, 3.814], [0.421, 1.521, 0.888], [10.367, 0.369, 7.752], [7.379, 4.228, 7.916], [5.137, 5.483, 2.107], [8.735, 8.943, 8.165], [2.294, 4.214, 8.621], [7.904, 0.702, 7.268], [6.456, 5.24, 10.417], [3.872, 9.517, 9.656], [2.159, 5.922, 6.419], [8.62, 7.859, 3.526], [2.086, 3.374, 6.166], [10.62, 4.585, 7.288], [0.429, 9.631, 4.209], [8.793, 5.629, 9.828], [4.902, 1.237, 3.118], [1.419, 9.076, 7.355], [6.287, 2.323, 6.553], [6.745, 9.866, 3.429], [0.029, 9.118, 0.951], [3.347, 7.298, 8.363], [8.951, 0.455, 9.894], [4.81, 3.606, 8.275], [3.78, 1.613, 5.458], [0.501, 3.838, 2.24], [4.184, 6.147, 4.484], [6.669, 7.319, 8.308], [8.294, 3.369, 0.587], [8.94, 0.236, 5.041], [4.594, 7.1, 0.068], [3.942, 4.501, 10.614], [2.366, 7.905, 5.121], [2.263, 1.964, 2.852], [1.932, 8.177, 2.588], [7.115, 1.132, 1.581], [2.071, 7.731, 10.626], [8.762, 2.971, 5.957], [2.997, 10.212, 3.872], [8.072, 5.831, 1.759]], "Si": [[8.052, 4.935, 0.433], [2.633, 6.252, 4.813], [5.4, 5.317, 3.699], [0.342, 5.331, 2.819], [1.247, 10.515, 8.018], [6.494, 0.732, 2.984], [10.486, 0.511, 4.525], [2.344, 1.776, 6.097], [0.741, 2.236, 2.276], [6.287, 2.977, 8.089], [3.353, 0.746, 2.76], [1.043, 7.891, 1.228], [1.91, 9.044, 3.918], [7.839, 7.818, 7.304], [8.901, 10.547, 8.259], [1.56, 4.464, 7.214], [4.991, 5.608, 0.504], [3.585, 3.517, 9.369], [7.866, 1.628, 5.889], [3.501, 7.965, 9.834], [8.28, 6.321, 3.288]]}}, "run_times": ["a learned potential's quench at 7 K/ps in LAMMPS, 4 melts to a run, 4 runs (399 atoms): 3,717 to 4,212 s each on 4 vCPUs (AMD EPYC).", "a learned potential's quench of 6 small cells in LAMMPS (83 atoms): 303 s on 4 vCPUs (AMD EPYC).", "r²SCAN relaxation, 6 runs (78 to 83 atoms): 21 to 56 s each on 16 vCPUs (AMD EPYC, Intel Xeon).", "r²SCAN single point, 6 runs (78 to 83 atoms): 6 to 12 s each on 16 vCPUs (AMD EPYC, Intel Xeon).", "HSE06 single point, 6 runs (78 to 83 atoms): 12 to 33 s each on 16 vCPUs (AMD EPYC, Intel Xeon)."]}